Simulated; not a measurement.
{"property": "the segregation of a surface solute to a step, and its effect on the step's energy", "crystal": "fcc Co", "terrace": "(111)", "step": "the B step (close-packed, with a triangular microfacet)", "guest": "Al", "series": ["Solutes at the B step (close-packed, with a triangular microfacet) on fcc Co(111), by the guest", "Al as a solute at steps, by the surface and its step"], "method": "Plane-wave PAW DFT in VASP 6.6.1, in r²SCAN+rVV10, PBEsol and RPBE, with the datasets Al and Co (made for PBE), a cutoff of 400 eV and 0.3 eV of first-order Methfessel–Paxton smearing, from which the energies are extrapolated to none. In rVV10, b is 11.95. PBEsol relaxed the atoms, keeping their symmetry, until no force passed 0.019 eV/Å, with rough real-space projectors and 12 k-points in the whole zone. Each method's energy is a single point on that structure, stretched to the method's own bulk lattice, on 20 k-points in PBEsol and as dense a mesh in the others. The host began ferromagnetic, with collinear spins. The guest began with no moment. The guest's moment is that within its PAW sphere, and is positive along the magnetisation. There is no spin–orbit, zero-point or thermal term. No reconstruction was tried, though some real faces and edges have one. The slab is a (332) vicinal face of 81 atoms, about 5 layers thick with its lowest 39 atoms held, whose terraces are 11.3 Å wide. It has one guest in each 7.3 Å along the steps. All sites share that cell and k-mesh, and the single points have a dipole correction.", "definitions": "The guest took the place of one Co atom in the top layer: in the terrace's middle, in the step's edge, or in its foot, which is the lower terrace's first bare row. It was also added against the step, where the next row would begin, and in each sort of hollow in the terrace's middle. Those slabs have one more Co atom, which is counted at the bulk metal's energy, as if it came from a kink. Deeper sites, kinks and pairs of guests weren't tried, and any of them may lie lower. The binding is the lowest energy in the terrace's middle less the lowest at the step, so a positive one means that the guest gathers at steps. The ratio of occupancies is the Boltzmann factor of that alone, for dilute guests in equilibrium. The change in the step's energy is for moving one guest from the terraces to each 7.3 Å of step. Distances are PBEsol's, with the edge and the terrace's plane taken at the unrelaxed sites, and neighbours' coordinates are along the step, across it towards the lower terrace, and up from the terrace. A change in the work function is from the clean slab's, is converged only to about 0.04 eV, and is left out where a run's density hadn't settled enough for that.", "known_errors": "This method missed our check against 30 observations of whether a guest gathers at steps, which asked it to beat always guessing steps. The sign of r²SCAN+rVV10's binding was right in 27 of the 29 that it was run on, and PBEsol's and RPBE's in 28 of 30, exactly as many as by that guess. Every wrong sign was that of a binding within about 0.06 eV of zero, and r²SCAN+rVV10's for Fe in Pt compared unlike magnetic states. The test is weak: only two of the observed guests stay on terraces, several were seen as rows and not as single atoms, and it doesn't test the binding's size. Those counts are for our usual k-mesh. On a denser one, r²SCAN+rVV10's binding of S on Cu(100) goes from just under zero to 0.02 eV, which makes that sign wrong too. The cell's size is the largest numerical error that we found. In PBEsol tests of guests on Cu, Mo and Ru, terraces about 1.5 times as wide moved the binding by 0.01 to 0.12 eV, which is 5 to 40% of those over 0.1 eV. From five to seven layers, that of Cu in Mo ranged from 0.30 to 0.35 eV. From five to eight, that of In in Cu fell from 0.13 to 0.09 eV, though on a denser k-mesh only from 0.11 to 0.10. Denser meshes moved four guests' bindings by at most 0.02 eV (17%), but that of S on a thinner slab of Cu(100) from 0.03 to 0.06 eV. For 40 guests on Cu and Ag that we chose for their sensitivity to the mesh, one 1.4 times as dense each way as our usual one moved the bindings by a median of 0.03 eV and by at most 0.05 eV, and those over 0.1 eV by 4 to 30%. On Al, a mesh 1.7 times as dense each way as our usual one moved them by up to 0.05 eV, which took that of Ag from 0.25 to 0.20 eV (20%). Relaxing in each method moved those of In and O on Cu, which have no spin, by under 0.01 eV (5%). In r²SCAN+rVV10 it lowered that of Mo in Cu, whose moment differs between methods, by 0.03 eV (19%). Randomly moved starts found no lower site in four cases. For cobalt, r²SCAN+rVV10 may be unreliable. Unlike PBEsol, RPBE and the LDA, it puts the fcc crystal below the hcp one in our runs, and its energies of steps on fcc Co(100) are 53 to 71% above PBEsol's.", "binding_to_the_step_eV": {"r²SCAN+rVV10": 0.17, "PBEsol": 0.09, "RPBE": 0.05}, "agreement": "The methods agree on its sign, and their range is 115% of their mean.", "energies_relative_to_that_in_the_terrace_eV": {"in the edge": {"r²SCAN+rVV10": -0.17, "PBEsol": -0.09, "RPBE": -0.05}, "in the foot": {"r²SCAN+rVV10": 0.49, "PBEsol": 0.47, "RPBE": 0.34}, "added against the step": {"r²SCAN+rVV10": 0.23, "PBEsol": 0.38, "RPBE": 0.42}, "added on the terrace": {"r²SCAN+rVV10": 1.01, "PBEsol": 1.17, "RPBE": 1.08}}, "lowest_at_the_step": {"r²SCAN+rVV10": "in the edge", "PBEsol": "in the edge", "RPBE": "in the edge"}, "check_of_the_k_mesh": "On the relaxations' mesh, which is about 1.5 times as coarse each way, PBEsol's binding changes by +19 meV (21%), and its energies relative to the terrace by up to 26 meV. The values' own mesh usually errs by much less.", "log10_of_the_ratio_of_the_best_step_site's_occupancy_to_the_best_terrace_site's": {"25 °C": {"r²SCAN+rVV10": 2.9, "PBEsol": 1.6, "RPBE": 0.9}, "200 °C": {"r²SCAN+rVV10": 1.8, "PBEsol": 1.0, "RPBE": 0.5}, "400 °C": {"r²SCAN+rVV10": 1.3, "PBEsol": 0.7, "RPBE": 0.4}}, "change_in_the_step's_energy_at_this_coverage_meV_per_ang": {"r²SCAN+rVV10": -23, "PBEsol": -13, "RPBE": -7}, "clean_step_energy_from_thicker_slabs_meV_per_ang": {"r²SCAN+rVV10": 178, "PBEsol": 191, "RPBE": 150}, "sites": [{"site": 1, "place": "in the terrace", "nearest_atoms": "6 Co of the terrace at 2.48 to 2.49 Å and 3 Co beneath the surface at 2.62 to 2.64 Å", "above_the_terrace's_plane_ang": 0.23, "energy_relative_to_that_in_the_terrace_eV": {"r²SCAN+rVV10": 0.0, "PBEsol": 0.0, "RPBE": 0.0}, "moment_muB": {"r²SCAN+rVV10": -0.1, "PBEsol": -0.1, "RPBE": -0.1}, "neighbours_from_the_guest_ang": ["Co 1.24 2.13 -0.27", "Co -1.24 2.13 -0.27", "Co 1.24 -2.14 -0.24", "Co -1.24 -2.14 -0.24", "Co 2.48 0.01 -0.27", "Co -2.48 0.01 -0.27", "Co 0.00 -1.41 -2.20", "Co 1.23 0.72 -2.22", "Co -1.23 0.72 -2.22"]}, {"site": 2, "place": "in the edge", "nearest_atoms": "2 Co of the foot at 2.48 Å, 2 Co of the edge at 2.49 Å, 2 Co of the terrace at 2.51 Å and 1 Co beneath the surface at 2.54 Å", "beyond_the_edge_ang": 0.04, "above_the_edge_ang": 0.05, "energy_relative_to_that_in_the_terrace_eV": {"r²SCAN+rVV10": -0.17, "PBEsol": -0.09, "RPBE": -0.05}, "moment_muB": {"r²SCAN+rVV10": -0.1, "PBEsol": -0.1, "RPBE": -0.1}, "neighbours_from_the_guest_ang": ["Co -1.23 0.71 -2.03", "Co 1.23 0.71 -2.03", "Co 2.48 -0.13 -0.15", "Co -2.48 -0.13 -0.15", "Co -1.22 -2.20 -0.09", "Co 1.22 -2.20 -0.09", "Co 0.00 -1.47 -2.06"]}, {"site": 3, "place": "in the foot", "nearest_atoms": "2 Co of the edge at 2.45 Å, 2 Co of the terrace at 2.46 Å, 2 Co of the foot at 2.48 Å and 5 Co beneath the surface at 2.51 to 2.55 Å", "beyond_the_edge_ang": 0.78, "above_the_edge_ang": -1.94, "energy_relative_to_that_in_the_terrace_eV": {"r²SCAN+rVV10": 0.49, "PBEsol": 0.47, "RPBE": 0.34}, "moment_muB": {"r²SCAN+rVV10": -0.1, "PBEsol": -0.1, "RPBE": -0.1}, "neighbours_from_the_guest_ang": ["Co 1.26 -0.90 1.90", "Co -1.26 -0.90 1.90", "Co 1.25 2.12 -0.08", "Co -1.25 2.12 -0.08", "Co 2.48 -0.02 0.01", "Co -2.48 -0.02 0.01", "Co 1.24 0.67 -2.07", "Co -1.24 0.67 -2.07", "Co 1.24 -2.21 -0.05", "Co -1.24 -2.21 -0.05", "Co 0.00 -1.49 -2.07"]}, {"site": 4, "place": "added against the step", "nearest_atoms": "1 Co of the foot at 2.42 Å, 2 Co of the terrace at 2.43 Å and 2 Co of the edge at 2.49 Å", "beyond_the_edge_ang": 2.1, "above_the_edge_ang": -0.07, "energy_relative_to_that_in_the_terrace_eV": {"r²SCAN+rVV10": 0.23, "PBEsol": 0.38, "RPBE": 0.42}, "moment_muB": {"r²SCAN+rVV10": 0.0, "PBEsol": 0.0, "RPBE": 0.0}, "neighbours_from_the_guest_ang": ["Co 0.00 -1.42 -1.96", "Co -1.24 0.76 -1.94", "Co 1.24 0.76 -1.94", "Co -1.23 -2.16 0.01", "Co 1.23 -2.16 0.01"]}, {"site": 5, "place": "added on the terrace, in an fcc hollow", "nearest_atoms": "3 Co of the terrace at 2.36 Å", "above_the_terrace's_plane_ang": 1.82, "energy_relative_to_that_in_the_terrace_eV": {"r²SCAN+rVV10": 1.01, "PBEsol": 1.17, "RPBE": 1.08}, "moment_muB": {"r²SCAN+rVV10": 0.0, "PBEsol": 0.0, "RPBE": 0.0}, "neighbours_from_the_guest_ang": ["Co 1.25 0.71 -1.87", "Co -1.25 0.71 -1.87", "Co 0.00 -1.45 -1.87"]}, {"site": 6, "place": "added on the terrace, in an hcp hollow", "nearest_atoms": "3 Co of the terrace at 2.36 Å", "above_the_terrace's_plane_ang": 1.81, "energy_above_this_place's_lowest_in_the_relaxations_eV": {"PBEsol": 0.0}, "moment_muB": {"PBEsol": 0.0}}], "clean_slab_in_PBEsol": {"work_function_eV": 4.91, "atom_of_the_terrace": {"neighbours_within_2.9_ang": 9, "filled_d_states'_centre_relative_to_the_Fermi_level_eV": -2.08}, "atom_of_the_foot": {"neighbours_within_2.9_ang": 11, "filled_d_states'_centre_relative_to_the_Fermi_level_eV": -2.21}, "atom_of_the_edge": {"neighbours_within_2.9_ang": 7, "filled_d_states'_centre_relative_to_the_Fermi_level_eV": -2.0}}, "bulk_lattices_ang": {"r²SCAN+rVV10": {"a": 3.503}, "PBEsol": {"a": 3.462}, "RPBE": {"a": 3.552}}, "bulk_moments_muB": {"r²SCAN+rVV10": 1.88, "PBEsol": 1.62, "RPBE": 1.7}, "run_times": ["r²SCAN+rVV10 fit of a bulk lattice, in VASP (1 atoms): 258 s on 16 vCPUs (AMD EPYC).", "PBEsol fit of a bulk lattice, in VASP (1 atoms): 46 s on 16 vCPUs (Intel Xeon).", "RPBE fit of a bulk lattice, in VASP (1 atoms): 104 s on 16 vCPUs (AMD EPYC).", "PBEsol relaxation of a slab, in VASP, which ended unfinished, 2 runs (27 atoms): 2,250 to 3,512 s each on 16 vCPUs (AMD EPYC).", "PBEsol relaxation of a slab, in VASP (27 atoms): 654 s on 16 vCPUs (AMD EPYC).", "PBEsol relaxation of a slab, in VASP, 6 runs (81 to 82 atoms): 2,602 to 3,192 s each on 32 vCPUs (AMD EPYC, Intel Xeon).", "PBEsol single point of a slab, in VASP, 7 runs (81 to 82 atoms): 3,092 to 5,106 s each on 32 vCPUs (AMD EPYC, Intel Xeon).", "r²SCAN+rVV10 single point of a slab, in VASP, 5 runs (81 to 82 atoms): 5,377 to 7,289 s each on 32 vCPUs (AMD EPYC, Intel Xeon).", "RPBE single point of a slab, in VASP, 5 runs (81 to 82 atoms): 3,437 to 5,871 s each on 32 vCPUs (AMD EPYC, Intel Xeon)."]}